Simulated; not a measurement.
{"series": "Adsorption of Ta(NMe2)5 on α-Al₂O₃(0001)", "what_changes": "how the surface is ended", "about": "These values are gathered from the members' own records, and the series may have further members that aren't given here. A pair of members is compared in the methods that have both. The methods disagree on it if two put it in opposite orders, each by more than any stated margin, and it's otherwise too close to tell if one is within that margin. Signs are counted likewise. A percentage is null where the mean size is within the margin. Agreement between methods doesn't show that they're right.", "quantities": [{"quantity": "adsorption energy, in eV", "methods_and_checks": ["Plane-wave PAW DFT, with one adsorbate in a periodic slab's cell. A learned potential proposed the poses, r²SCAN+rVV10 relaxed the best, and the other functionals took its lowest structure, which they relaxed again on metals and left as it was elsewhere, so another form may be lower in them. Each value is for the lowest structure found in which the adsorbate stays whole, counted from the clean slab and the free adsorbate, and is negative for binding. A member that reacted in every start, or in effect in its lowest structure, is missing. Reactions weren't searched for and no barrier was calculated, so a member with no remark on a lower product may be only metastable too. Members can also differ in their cell, as each one's coverage shows, and unlike surfaces in their slab's thickness and in how fully they're ended."], "members": [{"member": "bare α-Al₂O₃(0001)", "note": "0.7 per nm²; N bonded to the surface's Al at 1.94 Å, with 1 Ta–N bond much stretched; the search also met a lower product of a reaction, at -4.24 eV in r²SCAN+rVV10; its class is unchecked against measurements; its own record has a doubt", "r²SCAN+rVV10": -2.76, "rev-vdW-DF2": -2.3, "RPBE-D3": -2.51, "HSE06-D3": -3.14, "ωB97M-V": -2.86}, {"member": "fluorinated α-Al₂O₃(0001), with 15.3 bridging F per nm²", "note": "0.7 per nm²; no bond to the surface; its class is unchecked against measurements", "r²SCAN+rVV10": -0.64, "rev-vdW-DF2": -0.54, "RPBE-D3": -0.66, "HSE06-D3": -0.8, "ωB97M-V": -0.71}, {"member": "hydroxylated α-Al₂O₃(0001), with 15.3 bridging OH per nm²", "note": "0.7 per nm²; no bond to the surface; its class is unchecked against measurements", "r²SCAN+rVV10": -0.9, "rev-vdW-DF2": -0.76, "RPBE-D3": -0.95, "HSE06-D3": -1.04, "ωB97M-V": -0.99}], "agreement": {"margin": 0.05, "all methods": {"on_each_member's_sign": {"agree": 3, "disagree": 0}, "on_each_pair's_order": {"agree": 3, "disagree": 0}}, "rev-vdW-DF2 against r²SCAN+rVV10": {"on_each_member's_sign": {"agree": 3, "disagree": 0}, "on_each_pair's_order": {"agree": 3, "disagree": 0}, "mean_difference": 0.233, "mean_absolute_difference_as_percent_of_the_mean_size": 16.3, "mean_absolute_difference_in_changes_between_members_as_percent_of_their_mean_size": 17.0}, "RPBE-D3 against r²SCAN+rVV10": {"on_each_member's_sign": {"agree": 3, "disagree": 0}, "on_each_pair's_order": {"agree": 3, "disagree": 0}, "mean_difference": 0.06, "mean_absolute_difference_as_percent_of_the_mean_size": 7.4, "mean_absolute_difference_in_changes_between_members_as_percent_of_their_mean_size": 14.2}, "HSE06-D3 against r²SCAN+rVV10": {"on_each_member's_sign": {"agree": 3, "disagree": 0}, "on_each_pair's_order": {"agree": 3, "disagree": 0}, "mean_difference": -0.227, "mean_absolute_difference_as_percent_of_the_mean_size": 15.8, "mean_absolute_difference_in_changes_between_members_as_percent_of_their_mean_size": 11.3}, "ωB97M-V against r²SCAN+rVV10": {"on_each_member's_sign": {"agree": 3, "disagree": 0}, "on_each_pair's_order": {"agree": 3, "disagree": 0}, "mean_difference": -0.0867, "mean_absolute_difference_as_percent_of_the_mean_size": 6.0, "mean_absolute_difference_in_changes_between_members_as_percent_of_their_mean_size": 1.4}}}]}